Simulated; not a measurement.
{"formula": "RbGdTe2O8", "space_group": "C2/c", "property": "magnetic ground state among collinear orders", "method": {"name": "r²SCAN", "program": "dft", "known_error": "On compounds whose moments are Gd's in our tests, it told rightly whether a magnet has a net moment or is an antiferromagnet in 74 of 88, and gave a net moment to 14 of the 68 antiferromagnets. Its competing phases and elements may have used any of our builds. Put on one zero, their energies agreed within 0.13 meV per atom in nine of ten, but about one magnetic run in fifty ended in another state."}, "notes": ["The moments are spins alone, and a site's is that within a sphere whose radius is about 0.4 of its atom's shortest bond.", "The values with spin–orbit coupling rest on a further run, with no atom moved and the spins started along c. All the others leave it out.", "The gap in r²SCAN is typically 20 to 30% too narrow, by our tests."], "caution": "Some of these results are doubtful; see the notes after them.", "values": {"magnetic_order": "antiferromagnetic", "kind_of_order_is_decided_in_this_method": false, "net_moment_μB_per_formula_unit": 0.0, "site_moments_μB": {"Gd": [6.84, -6.84]}, "with_spin_orbit": {"sizes_of_spin_moments_μB": {"Gd": 6.81}}, "without_it_on_the_same_k_points": {"sizes_of_spin_moments_μB": {"Gd": 6.84}}, "list_of_orders": [{"order": "the ground state's order (spins opposed in all of the Gd–Gd pairs at 4.21 Å and all at 5.89 Å)", "energy_meV_per_magnetic_atom": -0.2}, {"order": "spins opposed in all of the Gd–Gd pairs at 4.21 Å and none at 5.89 Å", "energy_meV_per_magnetic_atom": -0.2}, {"order": "spins opposed in all of the Gd–Gd pairs at 4.21 Å and half at 5.89 Å", "energy_meV_per_magnetic_atom": -0.2}, {"order": "spins opposed in half of the Gd–Gd pairs at 4.21 Å and none at 5.89 Å", "energy_meV_per_magnetic_atom": -0.1}, {"order": "parallel spins", "energy_meV_per_magnetic_atom": 0}]}, "structure": {"cell": {"a": 10.672, "b": 10.829, "c": 7.279, "beta": 129.28}, "sites": [["Rb", "4e", 0, 0.2004, 0.25], ["Gd", "4e", 0, 0.7862, 0.25], ["Te", "8f", 0.1907, 0.4889, 0.6973], ["O", "8f", 0.0222, 0.3922, 0.9697], ["O", "8f", 0.1288, 0.0822, 0.686], ["O", "8f", 0.1824, 0.4308, 0.4327], ["O", "8f", 0.224, 0.1602, 0.141]], "relaxed_in": "r²SCAN", "starting_structure": "a guess, made by putting other elements into another crystal's structure, and relaxing or resizing it with learned potentials"}, "ground_state": {"method": "r²SCAN", "program": "dft", "energy_above_hull_meV_per_atom": 0}, "notes_on_the_results": {"notes": ["By their coarse meshes of k-points, the list's energies can be several meV off.", "The lowest orders that were compared lie within 1 meV per magnetic atom of each other, so in this method the crystal would order only below about 10 K, if at all, unless other pairs of spins couple more strongly.", "The magnetic order is undecided, since the lowest states are too close to rank with confidence. One of them has a net moment of 7.0 μB per formula unit, and the values are for another. Spins are opposed in all of the Gd–Gd pairs at 4.21 Å and in all at 5.89 Å. The spins form alternating (001) layers, 2.8 Å apart.", "This is the lowest state found from nine collinear starts. The list's distances and energies, per Gd, are from rougher runs with fewer k-points, on the structure relaxed from parallel spins. With the full k-points, and relaxed only where that promised a gain, this state lies 0.2 meV per Gd below parallel spins. Relaxing this order promised next to no gain, so its structure is the one to which the parallel start relaxed. The gap depends on the order: in r²SCAN and on the same k-points, another state, with a net moment of 7.0 μB per formula unit, has a gap that is 0.07 eV narrower. The list leaves out further states, from −0.1 up."]}}